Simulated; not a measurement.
{"property": "ideal shear strength", "host": "TaC", "host_structure": "rock-salt", "load": "shear on (1 1 1) along [1 1 -2]", "series": ["Ideal strengths of rock-salt TaC", "The ideal strength of rock-salt crystals in shear on (1 1 1) along [1 1 -2]"], "definition": "The crystal's (1 1 1) planes, whose normal is z, are sheared evenly towards [1 1 -2], which is x, with its atoms and the other five stresses relaxed. The ideal strength is the first peak of the true stress against the engineering strain, along a path that keeps the cell's periodicity and the symmetry that the load leaves. It is an upper bound for a crystal with no defects, and real ones usually fail far below it.", "method": "r²SCAN, PBEsol and RPBE each relaxed the crystal and followed its own path, in VASP 6.6.1 (a patched build), in a cell of 2 atoms with 6,859 k-points and Methfessel–Paxton smearing of 0.2 eV. All values are from plane waves to 600 eV and the PAW datasets Ta_sv_GW and C_GW_new. Stresses were corrected for the basis's Pulay stress. An optimiser of ours relaxed whatever the load's symmetry leaves free, until what was left should change the stress by about 1% or 0.02 GPa, though a point, even the peak, can be some 6% high where the crystal is about to give way. The highest point was then nudged, within that symmetry, and relaxed again more tightly. A fall of under 2% or 0.12 GPa isn't counted as a peak. The peak is the highest calculated point, so its strain can be off by half a step, and its stress can be about 2% low. The runs had no spin, and at the highest stress a start from parallel moments found no lower state. r²SCAN's path was tested near its highest stress, and further back if it was unstable there. The test took the phonons by finite displacements (Phonopy), at the 16 wavevectors of a supercell of 32 atoms with 192 k-points, and long waves in every direction from the elastic constants under that stress. It misses instabilities at other wavevectors, and any that has healed by that strain. Wavevectors are in the conventional cell's reciprocal vectors. A long wave's stiffness isn't given where a phonon at Γ is imaginary. There is no spin–orbit coupling, zero-point motion or temperature.", "known_errors": "On the cases calculated so far, the main method missed its check against published measurements, most of them taken from abstracts or at second hand: a crystal's lowest limit in shear differed from the stress at an indenter's first pop-in by 38% (1.9 GPa) at the median of 22 crystals, and was the higher in 12, and the order was right in 83% of the pairs whose measurements differ by over 30%. In a sample of cases, a finer k-mesh with less smearing moved most peaks by under 1%, but several metals' by up to 7%. Where a curve pauses, the mesh can also decide whether that pause counts as the first peak, and so change the value severalfold. Single points in a second code, our DFT code, on the same structures gave most peak stresses within 2%, and all over 1 GPa within 6%. A metal's first slope is less certain than its peak. ", "peak_stress_GPa": {"r2SCAN": 59.3, "PBEsol": 61.0, "RPBE": 53.2}, "agreement": "The methods span 7.8 GPa, or 13% of their mean size.", "strain_at_the_peak_percent": {"r2SCAN": 49.0, "PBEsol": 49.0, "RPBE": 45.5}, "how_the_path_ends": {"r2SCAN, PBEsol and RPBE": "The stress passes through a smooth peak."}, "earlier_instability": "In r²SCAN the path becomes unstable at about 10.6% strain and 26.0 GPa, which is 44% of its highest stress, by a soft phonon at q = (0.5, -0.5, 0). Beyond that the crystal would leave this path. It may fail there, or turn into a less symmetric form that carries more, which wasn't followed.", "peak_stress_over_modulus_under_this_load_r2SCAN": 0.221, "unstrained_crystal": {"space_group": "Fm-3m (225)", "conventional_cell_to_which_the_indices_refer": {"r2SCAN": {"a_ang": 4.462}, "PBEsol": {"a_ang": 4.441}, "RPBE": {"a_ang": 4.496}}, "modulus_under_this_load_from_the_elastic_constants_r2SCAN_GPa": 268, "the_same_from_a_parabola_through_the_path's_first_three_points_r2SCAN_GPa": 271, "structure_r2SCAN": {"cell_ang": [[-0.911, 1.577, 2.576], [-0.911, -1.577, 2.576], [1.821, 0.0, 2.576]], "atoms_ang": ["Ta 0.000 0.000 0.000", "C 0.000 0.000 3.864"]}}, "path_r2SCAN": {"columns": ["strain_percent", "stress_GPa", "energy_meV_per_atom", "volume_change_percent", "strain_along_z_percent", "the_Ta–C_bond_that_stretches_most_ang"], "rows": ["0.0 | 0.0 | 0.0 | 0.0 | 0.0 | 2.231", "1.4 | 3.77 | 1.8 | 0.0 | 0.0 | 2.237", "3.5 | 9.32 | 11.3 | 0.1 | 0.1 | 2.247", "7.0 | 17.7 | 44.1 | 0.4 | 0.5 | 2.266", "10.5 | 25.8 | 96.1 | 0.9 | 1.1 | 2.287", "14.0 | 33.2 | 166.8 | 1.6 | 1.9 | 2.31", "17.5 | 39.1 | 252.3 | 2.4 | 2.9 | 2.335", "21.0 | 43.7 | 349.7 | 3.4 | 4.2 | 2.362", "24.5 | 46.6 | 454.1 | 4.4 | 5.4 | 2.389", "28.0 | 48.9 | 563.7 | 5.5 | 6.8 | 2.418", "31.5 | 51.1 | 680.1 | 6.7 | 8.7 | 2.45", "35.0 | 53.7 | 800.2 | 8.1 | 10.2 | 2.484", "38.5 | 56.4 | 926.3 | 9.7 | 11.8 | 2.521", "42.0 | 58.0 | 1060.4 | 11.5 | 13.8 | 2.56", "45.5 | 59.0 | 1200.5 | 13.4 | 16.1 | 2.602", "49.0 | 59.3 | 1342.0 | 15.6 | 18.4 | 2.645", "52.5 | 58.0 | 1489.5 | 17.9 | 21.4 | 2.692"]}, "tests_of_stability_r2SCAN": {"columns": ["strain_percent", "lowest_phonon", "stiffness_of_the_softest_long_wave_GPa"], "rows": ["10.5 | 0.22 THz at q = (0.5, -0.5, 0) | 159.1", "14.0 | 1.34i THz at q = (0.5, -0.5, 0) | 127.2", "17.5 | 2.21i THz at q = (0.5, -0.5, 0) | 109.7", "28.0 | 5.68i THz at Γ | –", "42.0 | 13.97i THz at Γ | –"]}, "path_PBEsol_strain_percent_and_stress_GPa": "0.0 0.0; 1.4 3.78; 3.5 9.37; 7.0 17.8; 10.5 26.2; 14.0 33.4; 17.5 39.5; 21.0 44.1; 24.5 47.0; 28.0 49.7; 31.5 52.3; 35.0 55.4; 38.5 58.1; 42.0 59.8; 45.5 60.8; 49.0 61.0; 52.5 60.1; 56.0 57.0", "path_RPBE_strain_percent_and_stress_GPa": "0.0 0.0; 1.4 3.44; 3.5 8.5; 7.0 16.2; 10.5 23.7; 14.0 30.2; 17.5 35.6; 21.0 39.9; 24.5 42.4; 28.0 44.7; 31.5 46.8; 35.0 49.1; 38.5 51.2; 42.0 52.7; 45.5 53.2; 49.0 53.0; 52.5 51.7", "at_the_highest_stress_r2SCAN": {"space_group": "C2/m (12)", "stresses_xx_yy_zz_yz_xz_xy_GPa_tension_positive": [-0.03, -0.08, -0.08, 0.0, 59.3, 0.0], "bonds_in_the_cell_with_their_lengths_unstrained_and_here_ang": ["4 Ta–C: 2.23 to 2.64", "2 Ta–C: 2.23 to 1.99"], "structure": {"cell_ang": [[0.306, 1.466, 3.05], [0.306, -1.466, 3.05], [3.174, 0.0, 3.05]], "atoms_ang": ["Ta 0.000 0.000 0.000", "C 1.893 0.000 4.575"]}}, "run_times": ["r²SCAN relaxation of the crystal, in VASP (2 atoms): 151 s on 16 vCPUs (AMD EPYC).", "r²SCAN relaxations along the path, in VASP, 3 runs (2 atoms): 494 to 1,290 s each on 16 vCPUs (AMD EPYC, Intel Xeon).", "r²SCAN single point at the peak, and a trial of moments, in VASP (2 atoms): 695 s on 16 vCPUs (AMD EPYC).", "r²SCAN phonons and stiffness of the unstrained crystal, in VASP (32 atoms): 1,119 s on 32 vCPUs (AMD EPYC).", "r²SCAN phonons and stiffness of the strained crystal, in VASP, 5 runs (32 atoms): 2,718 to 5,776 s each on 32 vCPUs (AMD EPYC, Intel Xeon).", "PBEsol relaxation of the crystal, in VASP (2 atoms): 29 s on 16 vCPUs (AMD EPYC).", "PBEsol relaxations along the path, in VASP (2 atoms): 1,424 s on 16 vCPUs (AMD EPYC).", "RPBE relaxation of the crystal, in VASP (2 atoms): 34 s on 16 vCPUs (AMD EPYC).", "RPBE relaxations along the path, in VASP (2 atoms): 1,102 s on 16 vCPUs (AMD EPYC)."]}